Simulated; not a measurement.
{"series": "Selective deposition: Ru(dmbd)(CO)₃ [tricarbonyl(2,3-dimethylbutadiene)ruthenium] on a layer of aniline on each surface", "what_changes": "the surface", "about": "These values are gathered from the members' own records, and the series may have further members that aren't given here. A pair of members is compared in the methods that have both. The methods disagree on it if two put it in opposite orders, each by more than any stated margin, and it's otherwise too close to tell if one is within that margin. Signs are counted likewise. A percentage is null where the mean size is within the margin. Agreement between methods doesn't show that they're right.", "quantities": [{"quantity": "the whole precursor's adsorption energy on the full layer, in eV", "methods_and_checks": ["Plane-wave PAW DFT on slabs in the DFT code. Learned potentials proposed the structures, r²SCAN+rVV10 converged them, and any other method is a single point on those. Energies have no zero-point terms. Each member has the fastest of its searched reactions, by transition-state theory at 250 °C and 10 Pa, so the sort can change along the series. A product can fall back until its by-product leaves, or until a further step uses it up, which is assumed to take a second. An H atom that splits off an arriving molecule on a metal is assumed not to return. The layer is one packing in a small periodic cell, on an ideal slab, and a missing molecule repeats in every cell. A real layer has a range of gaps, and boundaries and dirt, and can spread aside to make room. A co-reactant can also change it, as by hydrolysing a silane's remaining ligands. So these numbers don't say whether a real film grows. No barrier in a layer has been checked against a measurement. Forty cases on layers were searched again, from another seed and with twice the effort. In r²SCAN+rVV10, 76 bound states moved by 0.06 eV on average (5% of the binding), and three were lower by 0.2 to 0.9 eV. 126 reactions' tops moved by 0.15 eV (13% of their mean distance from the gas's level): 12 were lower by 0.2 to 1.3 eV, and 14 higher by 0.2 to 1.0. So the fastest rate at 250 °C moved over a hundredfold on 17 of 75 faces. Both searches share their potentials and their rules for sites, and can miss the same path. These are calculated steps on ideal slabs, and no forecast of whether or where a film grows, even where the methods agree. A rule that we built on such steps called 22 of 50 published cases of selective deposition rightly (44%), where always saying “no selectivity” gets 25."], "members": [{"member": "bare Cu(111)", "r²SCAN+rVV10": -0.48, "rev-vdW-DF2": -0.42, "optB88-vdW": -0.63}, {"member": "bare Ru(0001)", "note": "It binds more strongly beyond a barrier to its entry.", "r²SCAN+rVV10": -0.89, "rev-vdW-DF2": -0.71, "optB88-vdW": -0.94}, {"member": "bare TiN(100)", "r²SCAN+rVV10": -0.44, "rev-vdW-DF2": -0.37, "optB88-vdW": -0.58}], "agreement": {"margin": 0.1, "all methods": {"on_each_member's_sign": {"agree": 3, "disagree": 0}, "on_each_pair's_order": {"agree": 2, "disagree": 0, "too_close_to_tell": 1}}, "rev-vdW-DF2 against r²SCAN+rVV10": {"on_each_member's_sign": {"agree": 3, "disagree": 0}, "on_each_pair's_order": {"agree": 2, "disagree": 0, "too_close_to_tell": 1}, "mean_difference": 0.103, "mean_absolute_difference_as_percent_of_the_mean_size": 17.1, "mean_absolute_difference_in_changes_between_members_as_percent_of_their_mean_size": 26.7}, "optB88-vdW against r²SCAN+rVV10": {"on_each_member's_sign": {"agree": 3, "disagree": 0}, "on_each_pair's_order": {"agree": 2, "disagree": 0, "too_close_to_tell": 1}, "mean_difference": -0.113, "mean_absolute_difference_as_percent_of_the_mean_size": 18.8, "mean_absolute_difference_in_changes_between_members_as_percent_of_their_mean_size": 22.2}}}, {"quantity": "the energy of the fastest reaction's top on the full layer, from the reactants, in eV", "methods_and_checks": ["Plane-wave PAW DFT on slabs in the DFT code. Learned potentials proposed the structures, r²SCAN+rVV10 converged them, and any other method is a single point on those. Energies have no zero-point terms. Each member has the fastest of its searched reactions, by transition-state theory at 250 °C and 10 Pa, so the sort can change along the series. A product can fall back until its by-product leaves, or until a further step uses it up, which is assumed to take a second. An H atom that splits off an arriving molecule on a metal is assumed not to return. The layer is one packing in a small periodic cell, on an ideal slab, and a missing molecule repeats in every cell. A real layer has a range of gaps, and boundaries and dirt, and can spread aside to make room. A co-reactant can also change it, as by hydrolysing a silane's remaining ligands. So these numbers don't say whether a real film grows. No barrier in a layer has been checked against a measurement. Forty cases on layers were searched again, from another seed and with twice the effort. In r²SCAN+rVV10, 76 bound states moved by 0.06 eV on average (5% of the binding), and three were lower by 0.2 to 0.9 eV. 126 reactions' tops moved by 0.15 eV (13% of their mean distance from the gas's level): 12 were lower by 0.2 to 1.3 eV, and 14 higher by 0.2 to 1.0. So the fastest rate at 250 °C moved over a hundredfold on 17 of 75 faces. Both searches share their potentials and their rules for sites, and can miss the same path. These are calculated steps on ideal slabs, and no forecast of whether or where a film grows, even where the methods agree. A rule that we built on such steps called 22 of 50 published cases of selective deposition rightly (44%), where always saying “no selectivity” gets 25."], "members": [{"member": "bare Cu(111)", "note": "No attack on the inhibitor was searched, since none of the usual sorts suits it and this precursor. The products of scission of its Ru–CO bond didn't keep their bonds as DFT relaxed them. The products of scission of its Ru–dmbd bond didn't keep their bonds as DFT relaxed them."}, {"member": "bare Ru(0001)", "note": "Ru(dmbd)(CO)₃ → C₉H₉O₃Ru* + H*, by C–H scission, where the product has changes beyond this equation (1 more C–H bond parted). Somewhere on its path other bonds changed too, or an inhibitor was pushed up.", "rev-vdW-DF2": -1.9, "optB88-vdW": -1.66}, {"member": "bare TiN(100)", "note": "Ru(dmbd)(CO)₃ → Ru(dmbd)(CO)₂* + CO*. Its top is a constrained structure, and no saddle. The single point of the reaction's top lies 0.06 eV below the run that made its structure, so the two are probably in different electronic states. Somewhere on its path inhibitors have moved across the face, with no barrier calculated for that.", "r²SCAN+rVV10": 3.39, "rev-vdW-DF2": 3.91, "optB88-vdW": 3.43}]}, {"quantity": "the whole precursor's adsorption energy on the layer with one molecule missing, in eV", "methods_and_checks": ["Plane-wave PAW DFT on slabs in the DFT code. Learned potentials proposed the structures, r²SCAN+rVV10 converged them, and any other method is a single point on those. Energies have no zero-point terms. Each member has the fastest of its searched reactions, by transition-state theory at 250 °C and 10 Pa, so the sort can change along the series. A product can fall back until its by-product leaves, or until a further step uses it up, which is assumed to take a second. An H atom that splits off an arriving molecule on a metal is assumed not to return. The layer is one packing in a small periodic cell, on an ideal slab, and a missing molecule repeats in every cell. A real layer has a range of gaps, and boundaries and dirt, and can spread aside to make room. A co-reactant can also change it, as by hydrolysing a silane's remaining ligands. So these numbers don't say whether a real film grows. No barrier in a layer has been checked against a measurement. Forty cases on layers were searched again, from another seed and with twice the effort. In r²SCAN+rVV10, 76 bound states moved by 0.06 eV on average (5% of the binding), and three were lower by 0.2 to 0.9 eV. 126 reactions' tops moved by 0.15 eV (13% of their mean distance from the gas's level): 12 were lower by 0.2 to 1.3 eV, and 14 higher by 0.2 to 1.0. So the fastest rate at 250 °C moved over a hundredfold on 17 of 75 faces. Both searches share their potentials and their rules for sites, and can miss the same path. These are calculated steps on ideal slabs, and no forecast of whether or where a film grows, even where the methods agree. A rule that we built on such steps called 22 of 50 published cases of selective deposition rightly (44%), where always saying “no selectivity” gets 25."], "members": [{"member": "bare Cu(111)", "r²SCAN+rVV10": -0.51, "rev-vdW-DF2": -0.44, "optB88-vdW": -0.67}, {"member": "bare Ru(0001)", "r²SCAN+rVV10": -4.36, "rev-vdW-DF2": -3.71, "optB88-vdW": -3.51}, {"member": "bare TiN(100)", "r²SCAN+rVV10": -0.55, "rev-vdW-DF2": -0.26, "optB88-vdW": -0.69}], "agreement": {"margin": 0.1, "all methods": {"on_each_member's_sign": {"agree": 3, "disagree": 0}, "on_each_pair's_order": {"agree": 2, "disagree": 0, "too_close_to_tell": 1}}, "rev-vdW-DF2 against r²SCAN+rVV10": {"on_each_member's_sign": {"agree": 3, "disagree": 0}, "on_each_pair's_order": {"agree": 2, "disagree": 0, "too_close_to_tell": 1}, "mean_difference": 0.337, "mean_absolute_difference_as_percent_of_the_mean_size": 18.6, "mean_absolute_difference_in_changes_between_members_as_percent_of_their_mean_size": 15.1}, "optB88-vdW against r²SCAN+rVV10": {"on_each_member's_sign": {"agree": 3, "disagree": 0}, "on_each_pair's_order": {"agree": 2, "disagree": 0, "too_close_to_tell": 1}, "mean_difference": 0.183, "mean_absolute_difference_as_percent_of_the_mean_size": 21.2, "mean_absolute_difference_in_changes_between_members_as_percent_of_their_mean_size": 26.2}}}]}